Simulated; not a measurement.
{"material": "Pm-3m LaMg(110) on Pmc2₁ ScAlN₂(110) [wurtzite (10-10)]", "family": "metals on semiconductors and insulators", "design": {"substrate": "ScAlN2", "film": "LaMg", "fit": 1}, "method": "One abrupt interface between two stoichiometric slabs in vacuum, at 0 K, with the film strained to the substrate. Indices are on the axes of each space group's standard setting. Each crystal was relaxed beforehand in r²SCAN+rVV10 in VASP. The learned potential PET-MAD ranked its faces and endings, and with D3 chose the arrangement, and but for magnetic metals and some other magnets set the film's thinning and inner displacements and each slab's far face, which DFT holds as they are. r²SCAN+rVV10 in our DFT code (PAW, 480 eV, dipole correction) relaxed up to 6 Å on each side of the interface, and the same atoms of each slab alone, for up to three pairs of endings. The values are those of the pair with the highest work of separation less the cost of its two cuts, which is the potential's less what the bare slabs gain in DFT. Band edges are those of the unstrained bulk crystals in HSE06, plus any spin–orbit shift from r²SCAN in VASP, lined up by the atoms' potentials in each slab's middle, and followed to the interface along any field there.", "check_against_measurements": {"summary": "The barriers were compared with published measurements on 249 pairs, whatever face was measured and with a pair's two barriers related by its measured gap, and were 0.45 eV off for electrons and 0.53 for holes (root mean square), with the largest misses on wide gaps. Their differences between two substrates under one metal beat predicting none, though for electrons only narrowly without the gaps of over 5 eV, but those between two metals on one substrate didn't: they were 0.44 eV off against 0.38, though 70% of those measured at 0.2 eV or more had the right sign. The works were compared with those of 62 pairs, mostly from liquid drops on ceramics or glass and then raised by 28% (the median by which the solid metals' calculated surface energies exceed their liquids' measured surface tensions), and were 0.76 J/m² too high on average, most of all on nitrides, SiC and diamond, and their differences were worse than predicting none (1.04 against 0.54 J/m²). The dipole is unchecked. Where two metals' barriers were calculated to differ by 0.65 eV or more, the measured difference was typically a third of that, so a ranking of metals is the calculation's, and may not hold in real contacts. The 25 electron barriers that were calculated at 0.6 eV or less, with 1.5 eV or more for holes, were 0.5 eV too low on average. About a fifth of the library was added after this comparison: most of its magnets, ordered alloys and semimetals, every crystal of over 24 atoms, and those with Pr, Nd or a noble gas. Eleven electron barriers with those metals, seven of them Cr's, were then 0.77 eV off, or 0.43 without Cr on BN, which was 2.2 eV too low. Three more were stopped unfinished.", "properties": {"electron barrier": {"bar": "missed, with an error in a change of substrate of 0.63 eV, against a bar of 0.40 and 1.31 for predicting no change", "least_change_taken_as_resolved": "0.65 eV"}, "hole barrier": {"bar": "missed, with an error in a change of substrate of 0.80 eV, against a bar of 0.40 and 1.71 for predicting no change", "least_change_taken_as_resolved": "0.8 eV"}}, "failed": {"a barrier's change between two metals on one substrate": "an error of 0.44 eV, against a bar of 0.40 and 0.38 for predicting no change", "work of separation": "an error in a change of 1.04 J/m², against a bar of 0.45 and 0.54 for predicting no change"}}, "known_limit": "Against measurements of liquid metals on crystals with a gap, this method's works of separation did worse than predicting no change. They are those of ideal, clean faces, and can be many times the measured ones, above all on diamond, SiC and nitrides.", "warnings": ["ScAlN₂ is a small ordered cell, which stands for a crystal whose mixed atoms are usually disordered. Its gap and band edges may differ from a random one's by a few tenths of an eV.", "Nothing tests how far the two crystals would react in time, or whether this interface could be grown. Other faces, endings or oxygen contents can give very different values."], "substrate": {"formula": "ScAlN2", "space_group": "Pmc2_1", "lattice_lengths_A": [3.322, 5.916, 4.934], "face": "(110)", "cells_in_the_ending": 1, "outer_planes_before_relaxing": "ScAlN₂, ScAlN₂ at 1.0 Å, ScAlN₂ at 3.0 Å", "on_the_relaxed_bare_face": "each element's outermost atom lies at a depth of 0.0 Å for Sc, 0.1 Å for N and 0.5 Å for Al", "hse06_gap_eV": 4.21, "r2scan_rvv10_gap_without_spin_orbit_coupling_eV": 3.37, "spin_orbit_coupling_included": false, "bare_ionisation_energy_eV": 5.17, "bare_electron_affinity_eV": 0.96}, "film": {"formula": "LaMg", "space_group": "Pm-3m", "lattice_lengths_A": [3.963, 3.963, 3.963], "face": "(110)", "cells_in_the_ending": 1, "outer_planes_before_relaxing": "LaMg, LaMg at 2.8 Å", "on_the_relaxed_bare_face": "each element's outermost atom lies at a depth of 0.0 Å for Mg and 0.0 Å for La", "note": "The lattice lengths are the unstrained crystal's, and the bare levels the strained film's.", "bare_work_function_eV": 3.33}, "fit": "3 cells of LaMg(110) on 2 of ScAlN₂(110), with [1-11] along [1-10], in 66.9 Å² and 142 atoms; the film is strained by +1.6% and −1.2% in the plane and −0.2% along its normal", "values": {"electron_barrier_eV": 1.34, "hole_barrier_eV": 2.87, "work_of_separation_J_per_m2": 1.78, "shortest_distance_across_A": 2.29, "interface_dipole_eV": 1.02}, "standard_errors": {}, "definitions": {"electron_barrier_eV": "The substrate's conduction edge less the Fermi level.", "hole_barrier_eV": "The Fermi level less the substrate's valence edge.", "work_of_separation_J_per_m2": "The energy to part the interface into two relaxed slabs, with the film still strained.", "shortest_distance_across_A": "The shortest distance between an atom of the substrate and one of the film.", "interface_dipole_eV": "How far joining raises the film's levels against the substrate's, from where a common vacuum level puts them."}, "search": ["the learned potential PET-MAD, with D3's dispersion, relaxed 32 placings, and has a work of separation of 1.93 J/m² for this one", "ScAlN₂ ends, before relaxing and in one cell of its face, in ScAlN₂, ScAlN₂ at 1.0 Å, ScAlN₂ at 3.0 Å", "LaMg ends, before relaxing and in one cell of its face, in LaMg, LaMg at 2.8 Å", "ScAlN₂'s indices are on its ordered cell's axes, and its (110) is the (10-10) face of its parent wurtzite"], "other_endings": [], "bonding": "shortest distance across 2.29 Å (Mg–N, the film's atom first); contacts within 1.17 times their covalent radii and 0.7 Å of both atoms' shortest: Mg–N 1.5 per nm² at 2.29 Å, La–N 9.0 per nm² at 2.31–3.08 Å, La–Al 4.5 per nm² at 2.98–3.24 Å, La–Sc 4.5 per nm² at 3.15–3.52 Å, Mg–Sc 3.0 per nm² at 3.28–3.34 Å", "structure": {"cell_A": [[0.0, 6.784, 0.0], [-9.868, 0.0, 0.0], [0.0, 0.0, 44.8]], "symbols": "N Sc Al N N Al Sc N N Sc Al N N Al Sc N N Sc Al N N Al Sc N N Sc Al N N Al Sc N N Sc Al N N Al Sc N N Sc Al N N Al Sc N N Sc Al N N Al Sc N N Sc Al N N Al Sc N N Sc Al N N Al Sc N N Sc Al N N Al Sc N N Sc Al N N Al Sc N N Sc Al N N Al Sc N N Sc Al N N Al Sc N N Sc Al N N Al Sc N La Mg La Mg La Mg La Mg La Mg La Mg La Mg La Mg La Mg La Mg La Mg La Mg La Mg La Mg La Mg", "substrate_atoms": 112, "positions_from_the_learned_potential_A": [[-0.44, 4.73, 6.66], [-2.42, 4.68, 6.51], [-2.27, 1.22, 6.99], [-0.53, 1.12, 6.62], [-3.0, 6.41, 7.44], [-4.9, 6.36, 7.47], [-0.01, 2.88, 7.5], [-2.77, 2.9, 7.6], [-0.33, 6.38, 9.43], [-2.48, 6.29, 9.46], [-2.37, 2.87, 9.52], [-0.5, 2.75, 9.52], [-2.96, 1.3, 10.33], [-4.86, 1.21, 10.4], [-0.01, 4.52, 10.44], [-2.78, 4.48, 10.48], [-0.31, 1.23, 12.3], [-2.47, 1.18, 12.32], [-2.38, 4.5, 12.37], [-0.5, 4.39, 12.43], [-2.96, 2.95, 13.24], [-4.84, 2.85, 13.3], [-0.0, 6.16, 13.34], [-2.77, 6.12, 13.36], [-0.31, 2.85, 15.2], [-2.47, 2.81, 15.22], [-2.38, 6.12, 15.27], [-0.5, 6.02, 15.32], [-2.96, 4.58, 16.13], [-4.84, 4.47, 16.19], [-0.0, 1.0, 16.24], [-2.77, 0.96, 16.26], [-0.31, 4.48, 18.09], [-2.47, 4.44, 18.12], [-2.38, 0.96, 18.16], [-0.5, 0.86, 18.22], [-2.96, 6.2, 19.03], [-4.84, 6.1, 19.09], [-0.0, 2.63, 19.13], [-2.77, 2.59, 19.16], [-0.3, 6.13, 20.99], [-2.48, 6.09, 21.0], [-2.4, 2.6, 21.03], [-0.51, 2.5, 21.13], [-2.96, 1.06, 21.95], [-4.84, 0.95, 21.94], [-9.85, 4.28, 21.96], [-2.83, 4.23, 22.01], [-0.26, 0.96, 23.89], [-2.4, 1.0, 23.91], [-2.39, 4.26, 23.85], [-0.51, 4.15, 23.94], [-3.03, 2.77, 24.78], [-4.88, 2.54, 24.73], [-0.13, 5.87, 24.93], [-2.7, 5.87, 24.89], [-5.37, 4.73, 6.66], [-7.35, 4.68, 6.51], [-7.2, 1.22, 6.99], [-5.46, 1.12, 6.62], [-7.93, 6.41, 7.44], [-9.83, 6.36, 7.47], [-4.94, 2.88, 7.5], [-7.7, 2.9, 7.6], [-5.26, 6.38, 9.43], [-7.41, 6.29, 9.46], [-7.3, 2.87, 9.52], [-5.43, 2.75, 9.52], [-7.9, 1.3, 10.33], [-9.79, 1.21, 10.4], [-4.94, 4.52, 10.44], [-7.71, 4.48, 10.48], [-5.24, 1.23, 12.3], [-7.4, 1.18, 12.32], [-7.31, 4.5, 12.37], [-5.43, 4.39, 12.43], [-7.9, 2.95, 13.24], [-9.78, 2.85, 13.3], [-4.94, 6.16, 13.34], [-7.71, 6.12, 13.36], [-5.24, 2.85, 15.2], [-7.4, 2.81, 15.22], [-7.31, 6.12, 15.27], [-5.43, 6.02, 15.32], [-7.9, 4.58, 16.13], [-9.78, 4.47, 16.19], [-4.94, 1.0, 16.24], [-7.71, 0.96, 16.26], [-5.24, 4.48, 18.09], [-7.4, 4.44, 18.12], [-7.31, 0.96, 18.16], [-5.43, 0.86, 18.22], [-7.9, 6.2, 19.03], [-9.78, 6.1, 19.09], [-4.94, 2.63, 19.13], [-7.71, 2.59, 19.16], [-5.24, 6.11, 20.99], [-7.4, 6.1, 21.0], [-7.31, 2.59, 21.04], [-5.43, 2.53, 21.14], [-7.89, 1.06, 21.97], [-9.76, 0.96, 21.96], [-4.98, 4.29, 22.06], [-7.7, 4.22, 22.04], [-5.27, 0.93, 23.82], [-7.45, 0.92, 23.98], [-7.42, 4.26, 23.91], [-5.53, 4.22, 24.16], [-7.9, 2.72, 25.0], [-9.77, 2.63, 24.8], [-4.78, 6.03, 24.94], [-7.87, 5.84, 24.99], [-9.42, 0.29, 38.29], [-9.42, 3.69, 38.29], [-7.77, 2.56, 35.59], [-1.19, 1.42, 35.62], [-9.42, 0.29, 32.81], [-9.42, 3.68, 32.81], [-7.8, 2.43, 30.11], [-1.26, 1.78, 29.82], [-8.8, 0.93, 27.27], [-9.75, 4.09, 27.71], [-2.84, 2.55, 38.29], [-2.84, 5.95, 38.29], [-1.19, 4.82, 35.59], [-4.48, 3.69, 35.62], [-2.84, 2.55, 32.81], [-2.84, 5.94, 32.81], [-1.27, 5.22, 30.19], [-4.56, 3.41, 29.95], [-2.81, 3.22, 27.04], [-2.39, 6.52, 27.07], [-6.13, 4.81, 38.29], [-6.13, 1.42, 38.29], [-4.48, 0.29, 35.59], [-7.77, 5.95, 35.62], [-6.13, 4.81, 32.81], [-6.13, 1.42, 32.81], [-4.33, 6.75, 30.04], [-7.7, 5.82, 29.91], [-6.78, 4.26, 26.8], [-5.46, 1.25, 27.45]], "relaxed_positions_A": [[-0.44, 4.73, 6.66], [-2.42, 4.68, 6.51], [-2.27, 1.22, 6.99], [-0.53, 1.12, 6.62], [-3.0, 6.41, 7.44], [-4.9, 6.36, 7.47], [-0.01, 2.88, 7.5], [-2.77, 2.9, 7.6], [-0.33, 6.38, 9.43], [-2.48, 6.29, 9.46], [-2.37, 2.87, 9.52], [-0.5, 2.75, 9.52], [-2.96, 1.3, 10.33], [-4.86, 1.21, 10.4], [-0.01, 4.52, 10.44], [-2.78, 4.48, 10.48], [-0.31, 1.23, 12.3], [-2.47, 1.18, 12.32], [-2.38, 4.5, 12.37], [-0.5, 4.39, 12.43], [-2.96, 2.95, 13.24], [-4.84, 2.85, 13.3], [-0.0, 6.16, 13.34], [-2.77, 6.12, 13.36], [-0.31, 2.85, 15.2], [-2.47, 2.81, 15.22], [-2.38, 6.12, 15.27], [-0.5, 6.02, 15.32], [-2.96, 4.58, 16.13], [-4.84, 4.47, 16.19], [-0.0, 1.0, 16.24], [-2.77, 0.96, 16.26], [-0.31, 4.48, 18.09], [-2.47, 4.44, 18.12], [-2.38, 0.96, 18.16], [-0.5, 0.86, 18.22], [-2.96, 6.2, 19.03], [-4.84, 6.1, 19.09], [-0.0, 2.63, 19.13], [-2.77, 2.59, 19.16], [-0.31, 6.12, 20.98], [-2.49, 6.08, 21.01], [-2.39, 2.6, 21.05], [-0.5, 2.5, 21.11], [-2.96, 1.06, 21.93], [-4.84, 0.95, 21.95], [-9.86, 4.27, 21.98], [-2.83, 4.22, 22.02], [-0.25, 0.95, 23.86], [-2.4, 0.99, 23.91], [-2.4, 4.25, 23.89], [-0.52, 4.14, 23.94], [-3.02, 2.74, 24.79], [-4.89, 2.53, 24.77], [-0.14, 5.86, 24.92], [-2.73, 5.89, 24.84], [-5.37, 4.73, 6.66], [-7.35, 4.68, 6.51], [-7.2, 1.22, 6.99], [-5.46, 1.12, 6.62], [-7.93, 6.41, 7.44], [-9.83, 6.36, 7.47], [-4.94, 2.88, 7.5], [-7.7, 2.9, 7.6], [-5.26, 6.38, 9.43], [-7.41, 6.29, 9.46], [-7.3, 2.87, 9.52], [-5.43, 2.75, 9.52], [-7.9, 1.3, 10.33], [-9.79, 1.21, 10.4], [-4.94, 4.52, 10.44], [-7.71, 4.48, 10.48], [-5.24, 1.23, 12.3], [-7.4, 1.18, 12.32], [-7.31, 4.5, 12.37], [-5.43, 4.39, 12.43], [-7.9, 2.95, 13.24], [-9.78, 2.85, 13.3], [-4.94, 6.16, 13.34], [-7.71, 6.12, 13.36], [-5.24, 2.85, 15.2], [-7.4, 2.81, 15.22], [-7.31, 6.12, 15.27], [-5.43, 6.02, 15.32], [-7.9, 4.58, 16.13], [-9.78, 4.47, 16.19], [-4.94, 1.0, 16.24], [-7.71, 0.96, 16.26], [-5.24, 4.48, 18.09], [-7.4, 4.44, 18.12], [-7.31, 0.96, 18.16], [-5.43, 0.86, 18.22], [-7.9, 6.2, 19.03], [-9.78, 6.1, 19.09], [-4.94, 2.63, 19.13], [-7.71, 2.59, 19.16], [-5.25, 6.1, 20.99], [-7.4, 6.09, 21.01], [-7.3, 2.59, 21.06], [-5.42, 2.53, 21.13], [-7.88, 1.06, 21.95], [-9.75, 0.95, 21.96], [-4.99, 4.29, 22.09], [-7.71, 4.22, 22.04], [-5.28, 0.94, 23.8], [-7.48, 0.93, 23.99], [-7.42, 4.26, 23.93], [-5.52, 4.22, 24.17], [-7.9, 2.72, 24.99], [-9.79, 2.62, 24.84], [-4.81, 6.06, 24.94], [-7.89, 5.84, 24.97], [-9.44, 0.26, 38.4], [-9.44, 3.66, 38.39], [-7.79, 2.53, 35.7], [-1.21, 1.4, 35.73], [-9.44, 0.26, 32.92], [-9.44, 3.65, 32.92], [-7.77, 2.51, 30.17], [-1.22, 1.72, 29.99], [-8.81, 0.83, 27.24], [-9.74, 4.01, 27.69], [-2.86, 2.52, 38.4], [-2.86, 5.92, 38.39], [-1.21, 4.79, 35.7], [-4.5, 3.66, 35.73], [-2.86, 2.52, 32.92], [-2.86, 5.91, 32.92], [-1.2, 5.16, 30.23], [-4.46, 3.42, 30.0], [-2.71, 2.8, 27.08], [-2.52, 6.15, 27.1], [-6.15, 4.78, 38.4], [-6.15, 1.39, 38.39], [-4.5, 0.26, 35.7], [-7.79, 5.92, 35.73], [-6.15, 4.78, 32.92], [-6.15, 1.39, 32.92], [-4.35, 6.78, 30.13], [-7.7, 5.88, 30.0], [-6.7, 4.26, 26.83], [-5.52, 1.21, 27.5]], "largest_force_eV_per_A": 0.182}, "run_times": ["structure search with the learned potential PET-MAD and D3 (142 atoms): 313 s on 16 vCPUs (AMD EPYC).", "r²SCAN+rVV10 potentials and edges of a bulk crystal in our DFT code (8 atoms): 4 s on 16 vCPUs (AMD EPYC).", "HSE06 band edges of a bulk crystal in our DFT code (8 atoms): 5 s on 16 vCPUs (AMD EPYC).", "r²SCAN+rVV10 relaxation of a slab in our DFT code (142 atoms): 1,671 s on 16 vCPUs (AMD EPYC).", "r²SCAN+rVV10 single point of a slab in our DFT code, 2 runs (112 to 142 atoms): 77 to 388 s each on 16 vCPUs (AMD EPYC).", "r²SCAN+rVV10 relaxation of a slab in our DFT code (112 atoms): 126 s on 16 vCPUs (Intel Xeon).", "r²SCAN+rVV10 relaxation of a slab in our DFT code (30 atoms): 93 s on 16 vCPUs (AMD EPYC).", "r²SCAN+rVV10 single point of a slab in our DFT code (30 atoms): 140 s on 16 vCPUs (AMD EPYC)."]}